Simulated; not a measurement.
{"property": "ideal shear strength", "host": "Ru", "host_structure": "fcc", "load": "shear on (1 1 1) along [-1 -1 2]", "series": ["Ideal strengths of fcc Ru", "The ideal strength of fcc crystals in shear on (1 1 1) along [-1 -1 2]"], "definition": "The crystal's (1 1 1) planes, whose normal is z, are sheared evenly towards [-1 -1 2], which is x, with its atoms and the other five stresses relaxed. The ideal strength is the first peak of the true stress against the engineering strain, along a path that keeps the cell's periodicity and the symmetry that the load leaves. It is an upper bound for a crystal with no defects, and real ones usually fail far below it.", "method": "r²SCAN, PBEsol and RPBE each relaxed the crystal and followed its own path, in VASP 6.6.1 (a patched build), in a cell of 1 atom with 19,683 k-points and Methfessel–Paxton smearing of 0.16 eV. All values are from plane waves to 600 eV and the PAW dataset Ru_sv_GW. Stresses were corrected for the basis's Pulay stress. An optimiser of ours relaxed whatever the load's symmetry leaves free, until what was left should change the stress by about 1% or 0.02 GPa, though a point, even the peak, can be some 6% high where the crystal is about to give way. The highest point was then nudged, within that symmetry, and relaxed again more tightly. A fall of under 2% or 0.12 GPa isn't counted as a peak. The peak is the highest calculated point, so its strain can be off by half a step, and its stress can be about 2% low. The runs had no spin, and at the highest stress a start from parallel moments found no lower state. r²SCAN's path was tested near its highest stress, and further back if it was unstable there. The test took the phonons by finite displacements (Phonopy), at the 32 wavevectors of a supercell of 32 atoms with 216 k-points, and long waves in every direction from the elastic constants under that stress. It misses instabilities at other wavevectors, and any that has healed by that strain. Wavevectors are in the conventional cell's reciprocal vectors. There is no spin–orbit coupling, zero-point motion or temperature.", "known_errors": "On the cases calculated so far, the main method missed its check against published measurements, most of them taken from abstracts or at second hand: a crystal's lowest limit in shear differed from the stress at an indenter's first pop-in by 38% (1.9 GPa) at the median of 22 crystals, and was the higher in 12, and the order was right in 83% of the pairs whose measurements differ by over 30%. In a sample of cases, a finer k-mesh with less smearing moved most peaks by under 1%, but several metals' by up to 7%. Where a curve pauses, the mesh can also decide whether that pause counts as the first peak, and so change the value severalfold. Single points in a second code, our DFT code, on the same structures gave most peak stresses within 2%, and all over 1 GPa within 6%. A metal's first slope is less certain than its peak. ", "peak_stress_GPa": {"r2SCAN": 32.7, "PBEsol": 33.9, "RPBE": 29.4}, "agreement": "The methods span 4.5 GPa, or 14% of their mean size.", "strain_at_the_peak_percent": {"r2SCAN": 24.5, "PBEsol": 24.5, "RPBE": 24.5}, "how_the_path_ends": {"r2SCAN, PBEsol and RPBE": "The stress passes through a smooth peak."}, "earlier_instability": "In r²SCAN the path becomes unstable at about 10.4% strain and 17.4 GPa, which is 53% of its highest stress, by a soft phonon at q = (1, 0, 0). Beyond that the crystal would leave this path. It may fail there, or turn into a less symmetric form that carries more, which wasn't followed.", "peak_stress_over_modulus_under_this_load_r2SCAN": 0.213, "unstrained_crystal": {"space_group": "Fm-3m (225)", "conventional_cell_to_which_the_indices_refer": {"r2SCAN": {"a_ang": 3.785}, "PBEsol": {"a_ang": 3.769}, "RPBE": {"a_ang": 3.829}}, "modulus_under_this_load_from_the_elastic_constants_r2SCAN_GPa": 153, "the_same_from_a_parabola_through_the_path's_first_three_points_r2SCAN_GPa": 154, "structure_r2SCAN": {"cell_ang": [[0.773, -1.338, 2.185], [0.773, 1.338, 2.185], [-1.545, 0.0, 2.185]], "atoms_ang": ["Ru 0.000 0.000 0.000"]}}, "path_r2SCAN": {"columns": ["strain_percent", "stress_GPa", "energy_meV_per_atom", "volume_change_percent", "strain_along_z_percent", "the_Ru–Ru_bond_that_stretches_most_ang"], "rows": ["0.0 | 0.0 | 0.0 | 0.0 | 0.0 | 2.676", "1.4 | 2.16 | 1.3 | 0.0 | 0.0 | 2.685", "3.5 | 5.4 | 7.9 | 0.1 | 0.1 | 2.698", "7.0 | 11.3 | 32.3 | 0.2 | 0.2 | 2.725", "10.5 | 17.5 | 74.5 | 0.5 | 0.5 | 2.756", "14.0 | 23.1 | 134.0 | 1.0 | 1.0 | 2.792", "17.5 | 27.9 | 209.0 | 1.5 | 1.6 | 2.832", "21.0 | 31.3 | 296.5 | 2.2 | 2.4 | 2.878", "24.5 | 32.7 | 391.7 | 3.0 | 3.4 | 2.927", "26.2 | 32.4 | 440.1 | 3.5 | 3.9 | 2.953", "28.0 | 31.0 | 487.2 | 3.9 | 4.4 | 2.979"]}, "tests_of_stability_r2SCAN": {"columns": ["strain_percent", "lowest_phonon", "stiffness_of_the_softest_long_wave_GPa"], "rows": ["7.0 | 2.67 THz at q = (1, 0, 0) | 120.8", "10.5 | 0.39i THz at q = (1, 0, 0) | 120.2", "14.0 | 2.48i THz at q = (1, 0, 0) | 115.2", "24.5 | 4.91i THz at q = (0.5, 0.5, 0.5) | 2.4"]}, "path_PBEsol_strain_percent_and_stress_GPa": "0.0 0.0; 1.4 2.19; 3.5 5.57; 7.0 11.8; 10.5 18.2; 14.0 24.0; 17.5 28.9; 21.0 32.5; 24.5 33.9; 26.2 33.6; 28.0 32.2", "path_RPBE_strain_percent_and_stress_GPa": "0.0 0.0; 1.4 1.96; 3.5 4.93; 7.0 10.3; 10.5 15.9; 14.0 20.9; 17.5 25.1; 21.0 28.2; 24.5 29.4; 26.2 29.0; 28.0 27.7", "at_the_highest_stress_r2SCAN": {"space_group": "C2/m (12)", "stresses_xx_yy_zz_yz_xz_xy_GPa_tension_positive": [0.0, -0.01, 0.0, 0.0, 32.7, 0.0], "bonds_in_the_cell_with_their_lengths_unstrained_and_here_ang": ["2 Ru–Ru: 2.68 to 2.93", "2 Ru–Ru: 2.68 to 2.70", "1 Ru–Ru: 2.68 to 2.62", "1 Ru–Ru: 2.68 to 2.49"], "structure": {"cell_ang": [[1.322, -1.31, 2.259], [1.322, 1.31, 2.259], [-1.038, 0.0, 2.259]], "atoms_ang": ["Ru 0.000 0.000 0.000"]}}, "run_times": ["r²SCAN relaxation of the crystal, in VASP (1 atoms): 188 s on 16 vCPUs (AMD EPYC).", "r²SCAN relaxations along the path, in VASP, 3 runs (1 atoms): 734 to 1,447 s each on 16 vCPUs (AMD EPYC).", "r²SCAN single point at the peak, and a trial of moments, in VASP (1 atoms): 1,125 s on 16 vCPUs (AMD EPYC).", "r²SCAN phonons and stiffness of the unstrained crystal, in VASP (32 atoms): 2,394 s on 32 vCPUs (AMD EPYC).", "r²SCAN phonons and stiffness of the strained crystal, in VASP, 4 runs (32 atoms): 6,412 to 15,826 s each on 32 vCPUs (AMD EPYC, Intel Xeon).", "PBEsol relaxation of the crystal, in VASP (1 atoms): 27 s on 16 vCPUs (AMD EPYC).", "PBEsol relaxations along the path, in VASP, 2 runs (1 atoms): 387 to 1,253 s each on 16 vCPUs (AMD EPYC).", "RPBE relaxation of the crystal, in VASP (1 atoms): 34 s on 16 vCPUs (AMD EPYC).", "RPBE relaxations along the path, in VASP (1 atoms): 1,016 s on 16 vCPUs (AMD EPYC)."]}